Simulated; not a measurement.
{"material": "amorphous Al₅₀Si₅₀ oxynitride with 20% N", "family": "silicate, aluminate and oxynitride glasses", "design": {"Al": 50, "Mg": 0, "Sr": 0, "La": 0, "Y": 0, "Sc": 0, "Ta": 0, "Ti": 0, "nitrogen": 20}, "nominal_atomic_percent": {"Al": 19.3, "Si": 19.3, "O": 49.12, "N": 12.28}, "method": "One small cell of this glass, which a learned potential quenched from the melt. r²SCAN in the DFT code relaxed the atoms without spin, in a cell whose volume the potential had set, and HSE06 was run on the result. A gap lies between a cell's highest filled and lowest empty levels at Γ, so tail and defect states count. The formation energy is from the elements' crystals and O₂ and N₂ molecules, with no correction. The quench is many orders of magnitude faster than any real melt's, and the glass has no hydrogen or pores, so a deposited film may be denser or lighter. This composition may crystallise, unmix or lose nitrogen when it is really melted.", "check_against_measurements": "None of these values has been checked against measurements.", "atoms_in_the_cell": {"Al": 16, "N": 10, "O": 41, "Si": 16}, "shows_crystalline_order": false, "formation_energy_ev_per_atom": -2.591, "r2scan_gap_ev": 3.911, "hse06_gap_ev": 4.868, "relaxation": {"converged": true, "steps": 9, "energy_change_ev": -0.103, "largest_force_left_ev_per_angstrom": 0.016}, "structure_from_the_learned_potential": {"cubic_cell_side_angstrom": 10.104, "positions_angstrom": {"Al": [[5.482, 9.626, 0.739], [9.346, 3.576, 5.445], [9.65, 2.072, 7.891], [6.863, 3.76, 6.72], [2.889, 4.134, 0.546], [8.802, 5.399, 3.191], [4.792, 7.829, 4.788], [3.5, 3.47, 5.908], [7.817, 0.703, 5.794], [5.522, 7.275, 1.943], [2.981, 7.11, 7.354], [1.357, 4.599, 7.898], [2.689, 1.864, 8.547], [2.911, 1.15, 1.444], [7.801, 6.653, 5.509], [1.451, 5.753, 4.961]], "N": [[7.975, 6.952, 3.724], [4.531, 6.11, 7.618], [1.555, 7.433, 1.105], [4.663, 6.643, 3.401], [1.057, 1.095, 8.307], [6.557, 9.011, 2.223], [1.261, 7.39, 4.087], [7.206, 6.959, 8.527], [2.936, 3.635, 7.706], [6.417, 4.179, 8.6]], "O": [[4.26, 4.613, 9.776], [6.101, 0.22, 9.444], [3.237, 7.961, 5.726], [4.622, 0.62, 1.914], [7.837, 4.932, 5.869], [1.657, 5.963, 6.769], [8.387, 2.255, 9.071], [6.634, 2.783, 1.069], [8.213, 4.677, 0.085], [4.077, 1.003, 7.995], [2.819, 2.399, 0.2], [4.374, 8.173, 0.769], [9.94, 6.03, 1.883], [2.943, 4.79, 2.134], [4.984, 9.51, 4.346], [0.256, 2.256, 4.752], [1.691, 10.037, 4.425], [6.423, 0.476, 6.775], [9.247, 0.58, 6.825], [5.137, 3.705, 6.505], [7.881, 3.914, 3.119], [7.924, 2.511, 5.98], [1.139, 8.832, 6.645], [1.946, 1.765, 2.696], [6.17, 7.347, 5.926], [6.449, 1.627, 3.429], [3.066, 4.84, 4.723], [9.485, 8.666, 2.415], [5.028, 8.65, 7.826], [9.762, 6.504, 9.187], [1.411, 4.9, 9.806], [2.905, 2.097, 5.129], [2.52, 7.801, 8.865], [7.944, 9.697, 4.42], [6.318, 6.206, 0.868], [2.513, 9.876, 0.507], [8.967, 7.316, 6.611], [10.066, 4.926, 4.46], [10.098, 3.677, 7.195], [5.195, 3.913, 3.192], [9.481, 8.906, 8.615]], "Si": [[5.774, 7.242, 7.557], [6.981, 5.649, 9.634], [5.7, 0.195, 3.169], [1.776, 8.633, 5.159], [6.543, 3.113, 2.693], [4.555, 4.476, 8.178], [7.406, 3.265, 9.806], [8.036, 8.578, 3.227], [4.021, 5.082, 3.299], [0.588, 7.567, 2.526], [5.42, 0.149, 7.961], [2.747, 8.328, 0.246], [1.642, 1.582, 4.265], [0.327, 9.836, 7.642], [8.86, 7.463, 8.195], [0.607, 6.205, 0.353]]}}, "structure_relaxed_by_dft": {"cubic_cell_side_angstrom": 10.104, "positions_angstrom": {"Al": [[5.513, 9.611, 0.733], [9.357, 3.552, 5.45], [9.639, 2.062, 7.903], [6.854, 3.765, 6.707], [2.893, 4.139, 0.567], [8.793, 5.385, 3.196], [4.804, 7.837, 4.789], [3.513, 3.422, 5.932], [7.821, 0.699, 5.796], [5.512, 7.255, 1.943], [2.995, 7.129, 7.351], [1.374, 4.582, 7.896], [2.703, 1.86, 8.55], [2.913, 1.152, 1.446], [7.82, 6.66, 5.521], [1.463, 5.742, 4.959]], "N": [[7.997, 6.949, 3.733], [4.537, 6.119, 7.594], [1.564, 7.419, 1.11], [4.665, 6.634, 3.414], [1.063, 1.116, 8.299], [6.56, 8.994, 2.234], [1.249, 7.378, 4.089], [7.201, 6.975, 8.529], [2.96, 3.634, 7.732], [6.371, 4.203, 8.623]], "O": [[4.208, 4.735, 9.793], [6.104, 0.19, 9.424], [3.232, 7.964, 5.712], [4.63, 0.593, 1.901], [7.847, 4.944, 5.898], [1.667, 5.96, 6.777], [8.335, 2.255, 9.041], [6.604, 2.799, 1.05], [8.198, 4.668, 0.065], [4.081, 1.002, 7.985], [2.873, 2.407, 0.201], [4.389, 8.159, 0.759], [9.929, 6.042, 1.892], [2.923, 4.803, 2.153], [4.962, 9.524, 4.342], [0.256, 2.24, 4.748], [1.685, 10.02, 4.359], [6.423, 0.467, 6.768], [9.243, 0.582, 6.839], [5.145, 3.695, 6.475], [7.861, 3.916, 3.098], [7.923, 2.515, 5.97], [1.142, 8.86, 6.627], [1.983, 1.811, 2.706], [6.198, 7.385, 5.932], [6.438, 1.624, 3.415], [3.069, 4.814, 4.736], [9.503, 8.685, 2.413], [4.992, 8.648, 7.807], [9.751, 6.507, 9.199], [1.389, 4.882, 9.813], [2.886, 2.055, 5.172], [2.527, 7.804, 8.863], [7.949, 9.678, 4.427], [6.347, 6.196, 0.885], [2.512, 9.871, 0.511], [8.983, 7.328, 6.627], [10.069, 4.912, 4.465], [0.009, 3.664, 7.2], [5.17, 3.898, 3.152], [9.51, 8.913, 8.63]], "Si": [[5.773, 7.254, 7.553], [6.978, 5.654, 9.627], [5.692, 0.187, 3.161], [1.771, 8.643, 5.14], [6.526, 3.111, 2.672], [4.544, 4.502, 8.21], [7.381, 3.27, 9.793], [8.051, 8.575, 3.228], [4.009, 5.074, 3.314], [0.582, 7.563, 2.529], [5.416, 0.138, 7.95], [2.755, 8.323, 0.253], [1.646, 1.577, 4.264], [0.333, 9.852, 7.645], [8.862, 7.485, 8.21], [0.601, 6.198, 0.359]]}}, "run_times": ["a learned potential's quench at 7 K/ps in LAMMPS, 4 melts to a run, 4 runs (399 atoms): 4,614 to 4,731 s each on 4 vCPUs (AMD EPYC).", "a learned potential's quench of 6 small cells in LAMMPS (83 atoms): 305 s on 4 vCPUs (AMD EPYC).", "r²SCAN relaxation, 6 runs (80 to 83 atoms): 34 to 77 s each on 16 vCPUs (AMD EPYC, Intel Xeon).", "r²SCAN single point, 6 runs (80 to 83 atoms): 7 to 18 s each on 16 vCPUs (AMD EPYC, Intel Xeon).", "HSE06 single point, 6 runs (80 to 83 atoms): 14 to 30 s each on 16 vCPUs (AMD EPYC, Intel Xeon)."]}